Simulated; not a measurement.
{"film": "amorphous InGaZnO₄ of low density (4.75 g/cm³)", "defect": "two H in an oxygen vacancy", "series": "Pairs of H in oxygen vacancies in amorphous InGaZnO₄ of low density (4.75 g/cm³), from site to site", "method": "Plane-wave PAW DFT in our DFT code, at the one k-point (¼, ¼, ¼) and at the film's own fixed lattice. r²SCAN found the structures, with the middle of a smooth cutoff at 330 eV in the searches and then at 540 eV. HSE06, DD-PBE0 and HISS are single points at those structures, at 510 eV. DD-PBE0 has 1/ε∞ = 0.337 of exact exchange, by the film's calculated ε∞, and HISS is a double range-separated hybrid. An even number of electrons was relaxed without spin, and then tested for a lower magnetic state in r²SCAN, but in the hybrids only at saddles with a narrow gap. \"HSE06, relaxed\" is no single point, but has each structure converged again in HSE06. At each charge DFT relaxed starting structures about the site, and for a full shell that stayed there a learned potential proposed more. The lowest form at the site was taken, which needn't be the lowest in the cell. Where hops were searched, it then settled, step by step, into any lower minimum that it reaches with its electrons kept, either over less than 0.2 eV or, if that minimum is no hop away, by a way no higher than its lowest hop. Values are for the settled form unless they say otherwise. At charge 0 only forms with both H on metals were searched, and others may lie lower. At +2, which was searched less widely, the pair is H₂, or one H on metal with a hydroxyl near it. A hop moves an O or H by over 1.5 Å to another site, or changes what an H is bonded to. It keeps any trapped electrons at every minimum and saddle on its way, and in r²SCAN has a barrier back of at least 0.15 eV. Its barrier is r²SCAN's highest saddle over the start, with no zero-point energy or correction for images. Where it has several, those within 0.1 eV of that one were tested too, and some lower ones, as where its prefactor is large. Its rate adds the waiting time over any of them that lengthens the wait by a quarter or more in some method. An untested one may still be the slowest. A rate is along that one way, and counts no time in any minimum but the start. A hop's end may fall further. A single hop may be undone, so these aren't the activation energies of diffusion. Climbing-image nudged elastic bands (NEBs) ran towards the likeliest neighbouring minima. A saddle was sought at each hump, and any that converged was relaxed down both sides, until saddles, or NEBs with no hump, joined the two ends, or a few rounds had run. The lowest hops found are given, with each sort of end in turn. Rates are from harmonic transition-state theory with quantum modes and no thermal expansion, times Skodje and Truhlar's tunnelling factor for a parabolic barrier. A prefactor is one saddle's rate divided by exp(−barrier/kT), so it includes the zero-point energy, which the barrier leaves out. Every method's rate has r²SCAN's prefactor, in which any other mode within 15 cm⁻¹ of zero counts as 15. The modes are the whole cell's, at the lower cutoff. Structures and charges are r²SCAN's. In, Ga and Zn count as bonded to O within 2.65, 2.35 and 2.5 Å, and to H within 2.45, 2.2 and 2.25. A bond to O is broken or made if it passes that by 0.15 Å on both sides. Coordinates are in Å from the O, the vacant site, the H or the middle of two H.", "film's_making": "The film is modelled by 8 cubic, periodic and stoichiometric cells of 168 atoms, with no surface and no hydrogen of their own. A learned potential cooled each from a melt, at 10 K/ps from 1,900 to 700 K, in a swollen box that it then released, which left it less dense, with wider voids. r²SCAN relaxed the cells to zero pressure, though a cube keeps a shear stress of about 1 GPa, and aged them: it put a vacancy (neutral, and +2) or a proton at each O, or a hydride beside each metal atom, relaxed, undid that and relaxed again, and kept any form that was over 0.04 eV lower with no O–O or metal–metal bond. A wider search can still find lower ones. A sputtered or ALD film isn't made so, and its structure may differ.", "known_errors": "At 34 sites r²SCAN's search was repeated with twice the effort and another seed. Of their 50 lowest barriers, 37 stayed within 0.05 eV. The rest moved by a median of 24%, and three several-fold, mostly as the defect began in another form. At the full cutoff and with opposite finite differences, 12 hops' r²SCAN prefactors moved by 0.08 of a decade (root mean square; 20%), but the harmonic approximation itself wasn't tested. Converged again in cells eight times as large, in r²SCAN at the lower cutoff, 61 barriers moved by 0.10 eV (root mean square; 12% of their mean), and most where the defect rearranges the film widely. Nine more had saddles whose filled level lay over r²SCAN's conduction edge or within 0.3 eV of it, and at least four of those ionised. Even with their electrons kept at the defect, the nine fell by 25% on average (17% in HSE06 at those structures), and two by over 75%. At the same structures, 31 r²SCAN barriers differed in VASP by 0.05 eV (root mean square; 6%). Against the RPA at the same structures, 36 barriers of defects with H were on average 12% lower in r²SCAN, and 7 to 8% in HSE06 and DD-PBE0, while HISS's scattered by 12%. For 24 of bare vacancies, the root mean square difference was 5% in HSE06 and DD-PBE0, 10% in r²SCAN and 14% in HISS.", "lab_check": "We found no measured barrier or rate that is known to be this defect's, so these values are unchecked. Models of films' anneals and transistors' drift that were built on like calculations have missed their tests against measurements.", "cell": {"atoms": "In24 Ga24 Zn24 O96", "side_Å": 13.77, "film's_density_g/cm³": 4.75}, "site": "cell 5, site 150 (In2Ga), an O that was chosen at random, apart from its cell's others", "charges": [{"charge": "0", "start": {"vacant_O_site_in_the_perfect_film": {"its_metals_(and_how_many_O_each_has)": "Ga at 1.82 Å (4 O), In at 2.06 Å (5 O), In at 2.11 Å (5 O)", "Bader_charge_e": -1.29, "electron's_potential_energy_over_the_mean_at_O_eV": 0.25}, "hydrogen_is": "two H on metals", "hydrogen": [{"nearest_O_Å": 2.487, "its_metals": "In at 1.91 Å (5 O), In at 2.04 Å (5 O)", "other_H_Å": 2.799, "Bader_charge_e": -0.48}, {"nearest_O_Å": 2.641, "its_metals": "Ga at 1.64 Å (3 O), In at 1.98 Å (4 O)", "other_H_Å": 2.799, "Bader_charge_e": -0.47}]}, "search": "31 relaxations at neighbouring places, 23 NEBs and 38 saddles", "hops": [{"hop": "H moves among the metals", "saddles_on_the_way": 1, "H_moves_Å": [2.62, 1.27], "film's_change": {"furthest_move": "O by 0.38 Å", "bonds_made": "1 In–O"}, "saddle": {"its_unstable_mode_moves_most": "H", "hydrogen": [{"nearest_O_Å": 2.424, "its_metals": "In at 1.77 Å (4 O)", "other_H_Å": 2.309, "Bader_charge_e": -0.43}, {"nearest_O_Å": 2.548, "its_metals": "Ga at 1.63 Å (3 O), In at 2.09 Å (4 O)", "other_H_Å": 2.309, "Bader_charge_e": -0.47}], "atoms_within_3.5_Å_of_the_moving_H_xyz": "H 0.00 0.00 0.00; In -0.03 -0.67 1.64; Ga 0.17 2.16 -0.46; H 0.92 1.89 0.96; O -1.21 -2.04 0.50; O 1.43 1.20 -1.57; In 2.60 0.80 0.35; O -1.61 2.14 -0.91; O 2.16 -0.58 1.87; In -0.20 -2.93 -0.99; O -0.63 0.58 3.25; In 2.16 -0.64 -2.50; O 3.31 -0.77 -0.75; O 0.41 -1.95 -2.85", "imaginary_wavenumber_cm⁻¹": 161}, "end": {"hydrogen_is": "two H on metals", "hydrogen": [{"nearest_O_Å": 2.43, "its_metals": "Ga at 1.76 Å (3 O), In at 1.83 Å (4 O)", "other_H_Å": 2.299, "Bader_charge_e": -0.43}, {"nearest_O_Å": 2.482, "its_metals": "Ga at 1.79 Å (3 O), In at 1.89 Å (4 O)", "other_H_Å": 2.299, "Bader_charge_e": -0.48}]}, "end_over_the_start_eV": {"r²SCAN": 0.19, "HSE06": 0.25, "DD-PBE0": 0.3, "HISS": 0.35, "HSE06, relaxed": 0.25}, "barrier_eV": {"r²SCAN": 0.34, "HSE06": 0.38, "DD-PBE0": 0.37, "HISS": 0.37, "HSE06, relaxed": 0.38}, "barrier's_range_across_methods": {"eV": 0.04, "percent_of_their_mean": 10}, "zero-point_change_eV": 0.0, "rates": {"100 °C": {"prefactor_THz": 2.6, "log10_of_the_rate_per_second": {"r²SCAN": 7.8, "HSE06": 7.3, "DD-PBE0": 7.4, "HISS": 7.5, "HSE06, relaxed": 7.3}, "range_in_decades": 0.5, "H's_rate_over_D's": 1.1}, "250 °C": {"prefactor_THz": 2.9, "log10_of_the_rate_per_second": {"r²SCAN": 9.1, "HSE06": 8.8, "DD-PBE0": 8.9, "HISS": 8.9, "HSE06, relaxed": 8.8}, "range_in_decades": 0.3, "H's_rate_over_D's": 1.1}, "400 °C": {"prefactor_THz": 3.0, "log10_of_the_rate_per_second": {"r²SCAN": 9.9, "HSE06": 9.6, "DD-PBE0": 9.7, "HISS": 9.7, "HSE06, relaxed": 9.6}, "range_in_decades": 0.3, "H's_rate_over_D's": 1.1}}, "notes": ["In HISS there is little or no barrier back, so the end wouldn't last."]}, {"hop": "H moves among the metals", "saddles_on_the_way": 1, "H_moves_Å": [2.75, 0.07], "film's_change": {"furthest_move": "O by 0.45 Å", "bonds_made": "1 In–O"}, "saddle": {"its_unstable_mode_moves_most": "H", "hydrogen": [{"nearest_O_Å": 2.401, "its_metals": "In at 1.83 Å (5 O)", "other_H_Å": 3.037, "Bader_charge_e": -0.43}, {"nearest_O_Å": 2.631, "other_H_Å": 3.037, "Bader_charge_e": -0.47}], "atoms_within_3.5_Å_of_the_moving_H_xyz": "H 0.00 0.00 0.00; In 0.28 -1.75 0.44; O 1.05 -1.22 -1.78; O -0.53 -1.08 2.24; In -1.04 -1.19 -2.28; O 1.95 1.98 -0.12; In 2.67 0.06 -1.17; H 0.69 1.99 2.19; O -2.23 0.49 -2.01; Ga 0.56 2.89 0.81; O -1.03 -2.76 -0.93; O -1.20 2.91 0.37; In 0.54 0.31 3.25; Zn -2.29 2.14 -1.11; O 2.13 -2.25 1.24", "imaginary_wavenumber_cm⁻¹": 180}, "end": {"hydrogen_is": "two H on metals", "hydrogen": [{"nearest_O_Å": 2.418, "its_metals": "In at 1.90 Å (5 O), In at 1.99 Å (5 O)", "other_H_Å": 4.184, "Bader_charge_e": -0.43}, {"nearest_O_Å": 2.603, "its_metals": "Ga at 1.65 Å (3 O), In at 1.99 Å (4 O)", "other_H_Å": 4.184, "Bader_charge_e": -0.47}]}, "end_over_the_start_eV": {"r²SCAN": 0.16, "HSE06": 0.17, "DD-PBE0": 0.21, "HISS": 0.23, "HSE06, relaxed": 0.19}, "barrier_eV": {"r²SCAN": 0.41, "HSE06": 0.4, "DD-PBE0": 0.4, "HISS": 0.39, "HSE06, relaxed": 0.41}, "barrier's_range_across_methods": {"eV": 0.02, "percent_of_their_mean": 5}, "zero-point_change_eV": -0.03, "rates": {"100 °C": {"prefactor_THz": 4.4, "log10_of_the_rate_per_second": {"r²SCAN": 7.1, "HSE06": 7.2, "DD-PBE0": 7.2, "HISS": 7.3, "HSE06, relaxed": 7.1}, "range_in_decades": 0.3, "H's_rate_over_D's": 1.4}, "250 °C": {"prefactor_THz": 3.9, "log10_of_the_rate_per_second": {"r²SCAN": 8.6, "HSE06": 8.7, "DD-PBE0": 8.7, "HISS": 8.8, "HSE06, relaxed": 8.6}, "range_in_decades": 0.2, "H's_rate_over_D's": 1.3}, "400 °C": {"prefactor_THz": 3.8, "log10_of_the_rate_per_second": {"r²SCAN": 9.5, "HSE06": 9.6, "DD-PBE0": 9.6, "HISS": 9.6, "HSE06, relaxed": 9.5}, "range_in_decades": 0.1, "H's_rate_over_D's": 1.3}}}, {"hop": "from two H on metals to H₂", "saddles_on_the_way": 1, "H_moves_Å": [1.97, 2.93], "film's_change": {"furthest_move": "O by 0.40 Å", "bonds_made": "1 In–O"}, "saddle": {"its_unstable_mode_moves_most": "H", "hydrogen": [{"nearest_O_Å": 2.508, "its_metals": "In at 1.99 Å (5 O), In at 2.33 Å (5 O)", "other_H_Å": 1.115, "Bader_charge_e": -0.36}, {"nearest_O_Å": 2.327, "its_metals": "Ga at 1.90 Å (3 O), In at 2.04 Å (4 O)", "other_H_Å": 1.115, "Bader_charge_e": -0.22}], "atoms_within_3.5_Å_of_the_moving_H_xyz": "H 0.00 0.00 0.00; H 0.30 -0.79 -0.72; Ga -0.16 1.88 -0.16; In -0.27 -0.62 1.92; O 1.43 1.40 -1.19; O -1.43 -1.92 0.73; In 2.57 0.61 0.50; O 1.89 -0.68 2.02; O -1.89 1.98 -0.78; In 1.70 -0.88 -2.14; In -0.49 -2.98 -0.75; O 3.18 -0.98 -0.58", "imaginary_wavenumber_cm⁻¹": 1101}, "end": {"hydrogen_is": "H₂", "hydrogen": [{"nearest_O_Å": 2.442, "other_H_Å": 0.746, "Bader_charge_e": -0.05}, {"nearest_O_Å": 2.097, "other_H_Å": 0.746, "Bader_charge_e": 0.03}], "trapped_electrons": {"of_the_highest_filled_level": "Ga with 3 O has 20% (and gains 0.69 e), In with 4 O has 14% (and gains 0.45 e)", "closest_of_those_metals": "Ga–In at 2.89 Å, against 3.64 in the perfect film"}}, "end_over_the_start_eV": {"r²SCAN": -0.26, "HSE06": -0.19, "DD-PBE0": -0.06, "HISS": 0.0, "HSE06, relaxed": -0.18}, "barrier's_range_across_methods": {"eV": 0.35, "percent_of_their_mean": 24}, "zero-point_change_eV": -0.1, "rates": {"100 °C": {"prefactor_THz": 420.0, "log10_of_the_rate_per_second": {"r²SCAN": -3.1, "HSE06": -4.5, "DD-PBE0": -6.4, "HISS": -7.8, "HSE06, relaxed": -4.5}, "range_in_decades": 4.7, "H's_rate_over_D's": 3.2}, "250 °C": {"prefactor_THz": 160.0, "log10_of_the_rate_per_second": {"r²SCAN": 1.5, "HSE06": 0.5, "DD-PBE0": -0.8, "HISS": -1.8, "HSE06, relaxed": 0.5}, "range_in_decades": 3.4, "H's_rate_over_D's": 2.1}, "400 °C": {"prefactor_THz": 100.0, "log10_of_the_rate_per_second": {"r²SCAN": 4.2, "HSE06": 3.4, "DD-PBE0": 2.3, "HISS": 1.6, "HSE06, relaxed": 3.4}, "range_in_decades": 2.6, "H's_rate_over_D's": 1.8}}}]}], "note_on_the_runs": "A run of rough relaxations has up to four, with the time of all and the steps of the longest.", "run_times": ["rough r²SCAN relaxations of a search, in our DFT code, 8 runs (169 atoms): 248 to 1,007 s each on 8 vCPUs (AMD EPYC).", "rough r²SCAN bands, with their saddles and descents, in our DFT code, 23 runs (169 atoms): 293 to 2,911 s each on 8 vCPUs (AMD EPYC).", "r²SCAN saddle search and single point, in our DFT code, 3 runs (169 atoms): 372 to 410 s each on 8 vCPUs (AMD EPYC).", "single points in HSE06, DD-PBE0, HISS, with the search for lower states, in our DFT code, 6 runs (169 atoms): 45 to 60 s each on one H200.", "HSE06 saddle search and single point, in our DFT code, 3 runs (169 atoms): 38 to 53 s each on one H200.", "r²SCAN relaxation and single point, in our DFT code, 3 runs (169 atoms): 274 to 303 s each on 8 vCPUs (AMD EPYC).", "HSE06 relaxation and single point, in our DFT code, 3 runs (169 atoms): 22 to 28 s each on one H200.", "the whole cell's rough r²SCAN force constants, by finite differences, in our DFT code, 4 runs (169 atoms): 201 to 209 s each on one H200."]}